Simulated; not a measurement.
{"formula": "NiHf4S8", "space_group": "C2/m", "property": "a calculation that gave no result", "of": {"calculation": "a calculation of field gradients", "settings": {"element": "S", "spin_orbit": false}}, "method": {"name": "a calculation of field gradients, for the crystal as relaxed in r²SCAN", "program": "dft"}, "notes": ["The remaining notes are on the crystal's structure and ground state.", "Without a U, r²SCAN can turn an insulating sulfide or selenide with moments into a metal, as r²SCAN did GaV₄S₈ in our tests, though most such metals had no gap in HSE06 either.", "r²SCAN can give a metal moments that are too large, or that the real one lacks, and can choose the wrong order."], "structure": {"cell": {"a": 11.587, "b": 7.204, "c": 8.461, "beta": 132.75}, "sites": [["Ni", "2a", 0, 0, 0], ["Hf", "4h", 0, 0.2525, 0.5], ["Hf", "4i", 0.2605, 0, 0.0014], ["S", "4i", 0.0361, 0, 0.3235], ["S", "4i", 0.4533, 0, 0.6636], ["S", "8j", 0.2045, 0.2417, 0.1659]], "relaxed_in": "r²SCAN", "starting_structure": "a guess, made by putting other elements into another crystal's structure, and relaxing or resizing it with learned potentials"}, "ground_state": {"method": "r²SCAN", "program": "dft", "energy_above_hull_meV_per_atom": 62, "magnetic_order": "antiferromagnetic"}, "notes_on_the_results": {"notes": ["The electrons settled in another state when they were calculated again."]}, "run_times": {"this_calculation": ["r²SCAN single point with electric field gradients, 5 runs (26 atoms, spin-polarised): from 63 s (96 k-points) to 8.0 min (180 k-points) on 16 vCPUs (AMD EPYC), summing to 15 min."]}}